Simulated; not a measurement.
{"material": "I4/mmm Ca₄P₂O(001) on Pnma Ca₂Sn(100)", "family": "junctions of semiconductors and insulators", "design": {"substrate": "Ca2Sn", "film": "Ca4P2O", "fit": 1}, "method": "One abrupt interface between two stoichiometric slabs in vacuum, at 0 K, with the film strained to the substrate. Indices are on the axes of each space group's standard setting. Each crystal was relaxed beforehand in r²SCAN+rVV10 in VASP. The learned potential PET-MAD ranked its faces and endings, and with D3 chose the arrangement, and but for magnetic metals and some other magnets set the film's thinning and inner displacements and each slab's far face, which DFT holds as they are. r²SCAN+rVV10 in our DFT code (PAW, 480 eV, dipole correction) relaxed up to 6 Å on each side of the interface, and the same atoms of each slab alone, for up to three pairs of endings. The values are those of the pair with the highest work of separation less the cost of its two cuts, which is the potential's less what the bare slabs gain in DFT. Band edges are those of the unstrained bulk crystals in HSE06, plus any spin–orbit shift from r²SCAN in VASP, lined up by the atoms' potentials in each slab's middle, and followed to the interface along any field there.", "check_against_measurements": {"summary": "The valence offsets were compared with published measurements on 103 pairs, whatever face was measured, and the conduction offsets on 40, many of them derived from measured gaps. They were 0.91 and 0.93 eV off (root mean square). Half of the valence offsets were within 0.38 eV, but 19 missed by over 1 eV, and the worst by 3.9 eV. Sorted afterwards, those with a face that is said to be made neutral by a partly filled plane, or with a warning of a field, did no better than predicting no change, and those with a gap of over 6 eV were about 1.2 eV off. The work and the dipole are unchecked. About a fifth of the library was added after this comparison: most of its magnets, ordered alloys and semimetals, every crystal of over 24 atoms, and those with Pr, Nd or a noble gas.", "properties": {"valence offset": {"bar": "missed, with a mean error in a change of 0.92 eV, against a bar of 0.35 and 1.76 for predicting no change", "least_change_taken_as_resolved": "0.95 eV"}, "conduction offset": {"bar": "missed, with a mean error in a change of 0.70 eV, against a bar of 0.35 and 1.42 for predicting no change", "least_change_taken_as_resolved": "0.95 eV"}}}, "known_limit": "Our DFT code often warns that a k-mesh, which is shifted off Γ, lacks the crystal's symmetry. For 107 bulk crystals with that warning, the HSE06 gaps were within 0.1 eV of VASP's. Its effect on the slabs is untested.", "warnings": ["Nothing tests how far the two crystals would react in time, or whether this interface could be grown. Other faces, endings or oxygen contents can give very different values."], "caution": "Some of these results are doubtful; see the notes after them.", "substrate": {"formula": "Ca2Sn", "space_group": "Pnma", "lattice_lengths_A": [7.907, 5.04, 9.531], "face": "(100)", "cells_in_the_ending": 1, "outer_planes_before_relaxing": "Ca, Ca at 1.1 Å, Sn₂ at 1.8 Å, Ca at 2.5 Å", "on_the_relaxed_bare_face": "each element's outermost atom lies at a depth of 0.0 Å for Ca and 1.1 Å for Sn", "hse06_gap_eV": 0.38, "r2scan_rvv10_gap_without_spin_orbit_coupling_eV": 0.31, "spin_orbit_coupling_included": true, "bare_ionisation_energy_eV": 2.44, "bare_electron_affinity_eV": 2.06}, "film": {"formula": "Ca4P2O", "space_group": "I4/mmm", "lattice_lengths_A": [4.483, 4.483, 15.008], "face": "(001)", "cells_in_the_ending": 1, "outer_planes_before_relaxing": "Ca, P at 0.6 Å, Ca₂O at 2.6 Å", "on_the_relaxed_bare_face": "each element's outermost atom lies at a depth of 0.0 Å for Ca, 0.5 Å for P and 2.5 Å for O", "note": "The lattice lengths are the unstrained crystal's, and the bare levels the strained film's.", "hse06_gap_eV": 2.04, "r2scan_rvv10_gap_without_spin_orbit_coupling_eV": 1.58, "spin_orbit_coupling_included": false, "bare_ionisation_energy_eV": 3.82, "bare_electron_affinity_eV": 1.78}, "fit": "5 cells of Ca₄P₂O(001) on 2 of Ca₂Sn(100), with [120] along [001], in 96.1 Å² and 177 atoms; the film is strained by +0.6% and −4.9% in the plane and +1.3% along its normal", "values": {"valence_offset_eV": -1.28, "conduction_offset_eV": 0.38, "work_of_separation_J_per_m2": 1.07, "shortest_distance_across_A": 2.72, "interface_dipole_eV": 0.1, "alignment": "straddling (type I), with the lower conduction edge in Ca₂Sn and the higher valence edge in Ca₂Sn"}, "standard_errors": {}, "definitions": {"valence_offset_eV": "The film's valence edge less the substrate's.", "conduction_offset_eV": "The film's conduction edge less the substrate's.", "work_of_separation_J_per_m2": "The energy to part the interface into two relaxed slabs, with the film still strained.", "shortest_distance_across_A": "The shortest distance between an atom of the substrate and one of the film.", "interface_dipole_eV": "How far joining raises the film's levels against the substrate's, from where a common vacuum level puts them."}, "search": ["the learned potential PET-MAD, with D3's dispersion, relaxed 32 placings, and has a work of separation of 1.17 J/m² for this one", "Ca₂Sn ends, before relaxing and in one cell of its face, in Ca, Ca at 1.1 Å, Sn₂ at 1.8 Å, Ca at 2.5 Å", "Ca₄P₂O ends, before relaxing and in one cell of its face, in Ca, P at 0.6 Å, Ca₂O at 2.6 Å"], "other_endings": [], "bonding": "shortest distance across 2.72 Å (P–Ca, the film's atom first); contacts within 1.17 times their covalent radii and 0.7 Å of both atoms' shortest: P–Ca 4.2 per nm² at 2.72–2.92 Å, Ca–Sn 4.2 per nm² at 3.34–3.47 Å, Ca–Ca 2.1 per nm² at 3.49–3.51 Å", "structure": {"cell_A": [[0.0, 9.531, 0.0], [-10.081, 0.0, 0.0], [0.0, 0.0, 60.48]], "symbols": "Ca Ca Sn Sn Ca Ca Ca Ca Sn Sn Ca Ca Ca Ca Sn Sn Ca Ca Ca Ca Sn Sn Ca Ca Ca Ca Sn Sn Ca Ca Ca Ca Sn Sn Ca Ca Ca Ca Sn Sn Ca Ca Ca Ca Sn Sn Ca Ca Ca Ca Sn Sn Ca Ca Ca Ca Sn Sn Ca Ca Ca Ca Sn Sn Ca Ca Ca Ca Sn Sn Ca Ca Ca P Ca Ca O P Ca Ca P Ca Ca O P Ca Ca P Ca Ca O P Ca Ca P Ca Ca O P Ca Ca P Ca Ca O P Ca Ca P Ca Ca O P Ca Ca P Ca Ca O P Ca Ca P Ca Ca O P Ca Ca P Ca Ca O P Ca Ca P Ca Ca O P Ca Ca P Ca Ca O P Ca Ca P Ca Ca O P Ca Ca P Ca Ca O P Ca Ca P Ca Ca O P Ca Ca P Ca Ca O P Ca", "substrate_atoms": 72, "positions_from_the_learned_potential_A": [[-3.78, 7.79, 7.74], [-3.78, 4.0, 8.23], [-1.26, 5.95, 8.88], [-3.78, 1.11, 9.29], [-1.26, 9.01, 9.98], [-1.25, 3.03, 10.87], [-3.78, 6.54, 11.33], [-3.78, 0.69, 12.43], [-1.26, 8.49, 13.13], [-3.78, 3.72, 13.14], [-1.26, 5.44, 13.87], [-1.26, 1.75, 14.93], [-3.78, 7.78, 15.29], [-3.78, 4.09, 16.36], [-1.26, 5.81, 17.09], [-3.78, 1.04, 17.09], [-1.26, 8.85, 17.82], [-1.26, 3.01, 18.89], [-3.78, 6.52, 19.25], [-3.78, 0.68, 20.31], [-1.26, 8.49, 21.04], [-3.78, 3.72, 21.05], [-1.26, 5.44, 21.78], [-1.26, 1.75, 22.84], [-3.78, 7.78, 23.2], [-3.78, 4.09, 24.26], [-1.26, 5.81, 24.99], [-3.78, 1.04, 25.0], [-1.3, 8.87, 25.84], [-1.34, 3.02, 26.79], [-3.93, 6.43, 27.18], [-4.01, 0.5, 28.71], [-1.18, 8.66, 29.0], [-3.73, 3.57, 28.92], [-1.87, 5.73, 29.99], [-1.07, 2.06, 30.26], [-8.82, 7.79, 7.74], [-8.82, 4.0, 8.23], [-6.3, 5.95, 8.88], [-8.82, 1.11, 9.29], [-6.3, 9.01, 9.98], [-6.3, 3.03, 10.87], [-8.82, 6.54, 11.33], [-8.82, 0.69, 12.43], [-6.3, 8.49, 13.13], [-8.82, 3.72, 13.14], [-6.3, 5.44, 13.87], [-6.3, 1.75, 14.93], [-8.82, 7.78, 15.29], [-8.82, 4.09, 16.36], [-6.3, 5.81, 17.09], [-8.82, 1.04, 17.09], [-6.3, 8.85, 17.82], [-6.3, 3.01, 18.89], [-8.82, 6.52, 19.25], [-8.82, 0.68, 20.31], [-6.3, 8.49, 21.04], [-8.82, 3.72, 21.05], [-6.3, 5.44, 21.78], [-6.3, 1.75, 22.84], [-8.82, 7.78, 23.2], [-8.82, 4.09, 24.26], [-6.3, 5.81, 24.99], [-8.82, 1.04, 25.0], [-6.26, 8.85, 25.74], [-6.17, 3.04, 26.71], [-8.81, 6.45, 27.06], [-8.58, 0.8, 28.19], [-6.3, 8.02, 28.86], [-9.13, 3.98, 29.03], [-8.78, 7.41, 30.34], [-6.35, 4.64, 30.03], [-3.41, 3.11, 52.74], [-0.38, 2.15, 52.28], [-2.4, 1.2, 50.18], [-1.39, 4.06, 50.19], [-3.41, 3.11, 50.23], [-0.38, 2.16, 48.1], [-7.44, 1.2, 47.54], [-0.38, 2.16, 45.22], [-3.41, 3.11, 44.66], [-1.39, 4.06, 42.58], [-2.4, 1.2, 42.58], [-0.38, 2.16, 42.58], [-3.41, 3.11, 40.5], [-0.38, 2.16, 39.94], [-3.41, 3.11, 37.62], [-0.38, 2.16, 37.06], [-2.41, 1.21, 34.97], [-1.41, 4.06, 34.95], [-3.43, 3.13, 34.95], [-0.41, 2.1, 32.96], [-7.36, 1.18, 32.34], [-9.46, 5.02, 52.74], [-6.43, 4.06, 52.28], [-8.45, 3.11, 50.18], [-7.44, 5.97, 50.19], [-9.46, 5.01, 50.23], [-6.43, 4.06, 48.1], [-3.41, 3.11, 47.54], [-6.43, 4.06, 45.22], [-9.46, 5.02, 44.66], [-7.44, 5.97, 42.58], [-8.45, 3.11, 42.58], [-6.43, 4.06, 42.58], [-9.46, 5.02, 40.5], [-6.43, 4.06, 39.94], [-9.46, 5.02, 37.62], [-6.43, 4.06, 37.06], [-8.44, 3.08, 35.09], [-7.41, 5.98, 34.94], [-9.44, 4.98, 34.86], [-6.42, 4.08, 32.87], [-3.65, 3.15, 32.34], [-1.4, 8.83, 52.74], [-8.45, 7.87, 52.28], [-0.38, 6.92, 50.18], [-9.46, 0.25, 50.19], [-1.39, 8.83, 50.23], [-8.45, 7.88, 48.1], [-5.42, 6.92, 47.54], [-8.45, 7.87, 45.22], [-1.39, 8.83, 44.66], [-9.46, 0.25, 42.58], [-0.38, 6.92, 42.58], [-8.45, 7.88, 42.58], [-1.39, 8.83, 40.5], [-8.45, 7.88, 39.94], [-1.39, 8.83, 37.62], [-8.45, 7.88, 37.06], [-0.37, 6.9, 34.97], [-9.46, 0.24, 34.97], [-1.4, 8.81, 34.93], [-8.41, 7.87, 32.98], [-5.23, 7.32, 31.98], [-7.44, 1.2, 52.74], [-4.42, 0.25, 52.28], [-6.43, 8.83, 50.18], [-5.42, 2.16, 50.19], [-7.44, 1.2, 50.23], [-4.42, 0.25, 48.1], [-1.39, 8.83, 47.54], [-4.42, 0.25, 45.22], [-7.44, 1.2, 44.66], [-5.42, 2.16, 42.58], [-6.43, 8.83, 42.58], [-4.42, 0.25, 42.58], [-7.44, 1.2, 40.5], [-4.42, 0.25, 39.94], [-7.44, 1.2, 37.62], [-4.41, 0.25, 37.06], [-6.42, 8.82, 35.0], [-5.42, 2.16, 35.01], [-7.43, 1.2, 34.85], [-4.39, 0.31, 32.91], [-1.49, 8.79, 32.41], [-5.43, 6.92, 52.74], [-2.4, 5.97, 52.28], [-4.41, 5.02, 50.18], [-3.41, 7.87, 50.19], [-5.42, 6.92, 50.23], [-2.4, 5.97, 48.1], [-9.46, 5.02, 47.54], [-2.4, 5.97, 45.22], [-5.42, 6.92, 44.66], [-3.41, 7.88, 42.58], [-4.42, 5.02, 42.58], [-2.4, 5.97, 42.58], [-5.42, 6.92, 40.5], [-2.4, 5.97, 39.94], [-5.42, 6.92, 37.62], [-2.4, 5.97, 37.06], [-4.43, 5.05, 34.93], [-3.42, 7.88, 35.03], [-5.42, 6.93, 35.23], [-2.41, 5.98, 32.82], [-9.35, 4.72, 32.45]], "relaxed_positions_A": [[-3.78, 7.79, 7.74], [-3.78, 4.0, 8.23], [-1.26, 5.95, 8.88], [-3.78, 1.11, 9.29], [-1.26, 9.01, 9.98], [-1.25, 3.03, 10.87], [-3.78, 6.54, 11.33], [-3.78, 0.69, 12.43], [-1.26, 8.49, 13.13], [-3.78, 3.72, 13.14], [-1.26, 5.44, 13.87], [-1.26, 1.75, 14.93], [-3.78, 7.78, 15.29], [-3.78, 4.09, 16.36], [-1.26, 5.81, 17.09], [-3.78, 1.04, 17.09], [-1.26, 8.85, 17.82], [-1.26, 3.01, 18.89], [-3.78, 6.52, 19.25], [-3.78, 0.68, 20.31], [-1.26, 8.49, 21.04], [-3.78, 3.72, 21.05], [-1.26, 5.44, 21.78], [-1.26, 1.75, 22.84], [-3.78, 7.78, 23.2], [-3.78, 4.09, 24.26], [-1.26, 5.81, 24.99], [-3.78, 1.04, 25.0], [-1.29, 8.87, 25.85], [-1.33, 3.01, 26.78], [-3.92, 6.4, 27.17], [-3.99, 0.49, 28.66], [-1.16, 8.68, 29.01], [-3.72, 3.55, 28.93], [-1.87, 5.74, 30.01], [-1.08, 2.08, 30.27], [-8.82, 7.79, 7.74], [-8.82, 4.0, 8.23], [-6.3, 5.95, 8.88], [-8.82, 1.11, 9.29], [-6.3, 9.01, 9.98], [-6.3, 3.03, 10.87], [-8.82, 6.54, 11.33], [-8.82, 0.69, 12.43], [-6.3, 8.49, 13.13], [-8.82, 3.72, 13.14], [-6.3, 5.44, 13.87], [-6.3, 1.75, 14.93], [-8.82, 7.78, 15.29], [-8.82, 4.09, 16.36], [-6.3, 5.81, 17.09], [-8.82, 1.04, 17.09], [-6.3, 8.85, 17.82], [-6.3, 3.01, 18.89], [-8.82, 6.52, 19.25], [-8.82, 0.68, 20.31], [-6.3, 8.49, 21.04], [-8.82, 3.72, 21.05], [-6.3, 5.44, 21.78], [-6.3, 1.75, 22.84], [-8.82, 7.78, 23.2], [-8.82, 4.09, 24.26], [-6.3, 5.81, 24.99], [-8.82, 1.04, 25.0], [-6.27, 8.84, 25.74], [-6.16, 3.04, 26.69], [-8.81, 6.46, 27.06], [-8.56, 0.8, 28.22], [-6.28, 7.99, 28.86], [-9.14, 4.01, 29.07], [-8.78, 7.4, 30.36], [-6.33, 4.64, 30.03], [-3.42, 3.11, 52.77], [-0.39, 2.15, 52.31], [-2.41, 1.2, 50.2], [-1.4, 4.06, 50.22], [-3.42, 3.1, 50.26], [-0.39, 2.15, 48.13], [-7.45, 1.2, 47.56], [-0.39, 2.15, 45.24], [-3.41, 3.11, 44.68], [-1.4, 4.06, 42.6], [-2.41, 1.2, 42.61], [-0.39, 2.15, 42.6], [-3.41, 3.11, 40.53], [-0.39, 2.15, 39.97], [-3.41, 3.1, 37.65], [-0.39, 2.15, 37.08], [-2.42, 1.21, 34.99], [-1.42, 4.06, 34.97], [-3.43, 3.13, 35.0], [-0.42, 2.09, 32.99], [-7.37, 1.19, 32.34], [-9.47, 5.01, 52.77], [-6.44, 4.06, 52.31], [-8.45, 3.1, 50.2], [-7.45, 5.96, 50.22], [-9.46, 5.01, 50.26], [-6.44, 4.06, 48.13], [-3.41, 3.11, 47.56], [-6.44, 4.06, 45.24], [-9.46, 5.01, 44.68], [-7.45, 5.96, 42.6], [-8.45, 3.11, 42.61], [-6.44, 4.06, 42.6], [-9.46, 5.01, 40.53], [-6.44, 4.06, 39.97], [-9.46, 5.01, 37.65], [-6.44, 4.06, 37.08], [-8.45, 3.08, 35.11], [-7.41, 5.97, 34.96], [-9.45, 4.98, 34.89], [-6.43, 4.07, 32.9], [-3.68, 3.15, 32.34], [-1.4, 8.82, 52.77], [-8.45, 7.87, 52.31], [-0.39, 6.92, 50.2], [-9.46, 0.24, 50.22], [-1.4, 8.82, 50.26], [-8.45, 7.87, 48.13], [-5.43, 6.92, 47.56], [-8.45, 7.87, 45.24], [-1.4, 8.82, 44.68], [-9.46, 0.25, 42.6], [-0.39, 6.92, 42.61], [-8.45, 7.87, 42.6], [-1.4, 8.82, 40.53], [-8.46, 7.87, 39.97], [-1.4, 8.82, 37.65], [-8.45, 7.87, 37.08], [-0.37, 6.91, 34.97], [-9.46, 0.23, 34.98], [-1.41, 8.81, 34.97], [-8.4, 7.87, 33.01], [-5.25, 7.35, 31.97], [-7.45, 1.2, 52.77], [-4.42, 0.24, 52.31], [-6.44, 8.82, 50.2], [-5.43, 2.15, 50.22], [-7.45, 1.2, 50.26], [-4.42, 0.25, 48.13], [-1.4, 8.82, 47.56], [-4.42, 0.24, 45.24], [-7.45, 1.2, 44.68], [-5.43, 2.15, 42.6], [-6.44, 8.82, 42.61], [-4.42, 0.25, 42.6], [-7.45, 1.2, 40.53], [-4.42, 0.25, 39.97], [-7.45, 1.2, 37.65], [-4.42, 0.25, 37.08], [-6.42, 8.82, 35.0], [-5.43, 2.16, 35.04], [-7.44, 1.2, 34.89], [-4.39, 0.3, 32.95], [-1.51, 8.8, 32.4], [-5.44, 6.92, 52.77], [-2.41, 5.96, 52.31], [-4.42, 5.01, 50.2], [-3.41, 7.87, 50.22], [-5.43, 6.92, 50.26], [-2.41, 5.97, 48.13], [-9.46, 5.01, 47.56], [-2.41, 5.96, 45.24], [-5.43, 6.92, 44.68], [-3.42, 7.87, 42.6], [-4.42, 5.01, 42.61], [-2.41, 5.97, 42.6], [-5.43, 6.92, 40.53], [-2.41, 5.96, 39.97], [-5.43, 6.92, 37.65], [-2.41, 5.96, 37.08], [-4.43, 5.05, 34.93], [-3.42, 7.87, 35.05], [-5.42, 6.93, 35.27], [-2.42, 5.98, 32.86], [-9.34, 4.7, 32.46]], "largest_force_eV_per_A": 0.052}, "notes_on_the_results": {"warnings": ["The joined cell has rearranged, moving an atom of Ca in Ca₂Sn by 3.2 Å, and another search could end elsewhere."]}, "run_times": ["structure search with the learned potential PET-MAD and D3 (177 atoms): 297 s on 16 vCPUs (AMD EPYC).", "r²SCAN+rVV10 potentials and edges of a bulk crystal in our DFT code, 2 runs (7 to 12 atoms): 5 to 7 s each on 16 vCPUs (AMD EPYC).", "HSE06 band edges of a bulk crystal in our DFT code, 2 runs (7 to 12 atoms): 6 to 13 s each on 16 vCPUs (AMD EPYC).", "r²SCAN+rVV10 relaxation of a slab in our DFT code, 3 runs (72 to 177 atoms): 81 to 529 s each on 16 vCPUs (Intel Xeon).", "r²SCAN+rVV10 single point of a slab in our DFT code, 3 runs (72 to 177 atoms): 55 to 433 s each on 16 vCPUs (Intel Xeon)."]}